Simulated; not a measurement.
{"material": "P6₃mc CdS(11-20) on R-3c AlF₃(01-12)", "family": "junctions of semiconductors and insulators", "design": {"substrate": "AlF3", "film": "CdS", "fit": 1}, "method": "One abrupt interface between two stoichiometric slabs in vacuum, at 0 K, with the film strained to the substrate. Indices are on the axes of each space group's standard setting. Each crystal was relaxed beforehand in r²SCAN+rVV10 in VASP. The learned potential PET-MAD ranked its faces and endings, and with D3 chose the arrangement, and but for magnetic metals and some other magnets set the film's thinning and inner displacements and each slab's far face, which DFT holds as they are. r²SCAN+rVV10 in our DFT code (PAW, 480 eV, dipole correction) relaxed up to 6 Å on each side of the interface, and the same atoms of each slab alone, for up to three pairs of endings. The values are those of the pair with the highest work of separation less the cost of its two cuts, which is the potential's less what the bare slabs gain in DFT. Band edges are those of the unstrained bulk crystals in HSE06, plus any spin–orbit shift from r²SCAN in VASP, lined up by the atoms' potentials in each slab's middle, and followed to the interface along any field there.", "check_against_measurements": {"summary": "The valence offsets were compared with published measurements on 103 pairs, whatever face was measured, and the conduction offsets on 40, many of them derived from measured gaps. They were 0.91 and 0.93 eV off (root mean square). Half of the valence offsets were within 0.38 eV, but 19 missed by over 1 eV, and the worst by 3.9 eV. Sorted afterwards, those with a face that is said to be made neutral by a partly filled plane, or with a warning of a field, did no better than predicting no change, and those with a gap of over 6 eV were about 1.2 eV off. The work and the dipole are unchecked. About a fifth of the library was added after this comparison: most of its magnets, ordered alloys and semimetals, every crystal of over 24 atoms, and those with Pr, Nd or a noble gas.", "properties": {"valence offset": {"bar": "missed, with a mean error in a change of 0.92 eV, against a bar of 0.35 and 1.76 for predicting no change", "least_change_taken_as_resolved": "0.95 eV"}, "conduction offset": {"bar": "missed, with a mean error in a change of 0.70 eV, against a bar of 0.35 and 1.42 for predicting no change", "least_change_taken_as_resolved": "0.95 eV"}}}, "known_limit": "Our DFT code often warns that a k-mesh, which is shifted off Γ, lacks the crystal's symmetry. For 107 bulk crystals with that warning, the HSE06 gaps were within 0.1 eV of VASP's. Its effect on the slabs is untested.", "warnings": ["Nothing tests how far the two crystals would react in time, or whether this interface could be grown. Other faces, endings or oxygen contents can give very different values."], "caution": "Some of these results are doubtful; see the notes after them.", "substrate": {"formula": "AlF3", "space_group": "R-3c", "lattice_lengths_A": [4.795, 4.795, 12.48], "face": "(01-12)", "cells_in_the_ending": 1, "outer_planes_before_relaxing": "F, F₂ at 1.4 Å, Al₂ at 1.7 Å, F₂ at 2.1 Å (the cut goes through a plane of F₂, and leaves it partly filled, with F)", "on_the_relaxed_bare_face": "each element's outermost atom lies at a depth of 0.0 Å for F and 1.6 Å for Al", "hse06_gap_eV": 10.75, "r2scan_rvv10_gap_without_spin_orbit_coupling_eV": 9.22, "spin_orbit_coupling_included": false, "bare_ionisation_energy_eV": 13.55, "bare_electron_affinity_eV": 2.81}, "film": {"formula": "CdS", "space_group": "P6_3mc", "lattice_lengths_A": [4.149, 4.149, 6.761], "face": "(11-20)", "cells_in_the_ending": 1, "outer_planes_before_relaxing": "Cd₂S₂, Cd₂S₂ at 2.1 Å", "on_the_relaxed_bare_face": "each element's outermost atom lies at a depth of 0.0 Å for S and 0.6 Å for Cd", "note": "The lattice lengths are the unstrained crystal's, and the bare levels the strained film's.", "hse06_gap_eV": 2.19, "r2scan_rvv10_gap_without_spin_orbit_coupling_eV": 1.59, "spin_orbit_coupling_included": true, "bare_ionisation_energy_eV": 6.65, "bare_electron_affinity_eV": 4.46}, "fit": "1 cell of CdS(11-20) on 2 of AlF₃(01-12), with [0001] along [20-2-1], in 47.9 Å² and 132 atoms; the film is strained by +3.0% and −4.3% in the plane and +0.9% along its normal", "values": {"valence_offset_eV": 4.82, "conduction_offset_eV": -3.74, "work_of_separation_J_per_m2": 0.95, "shortest_distance_across_A": 2.26, "interface_dipole_eV": -2.09, "alignment": "straddling (type I), with the lower conduction edge in CdS and the higher valence edge in CdS"}, "standard_errors": {}, "definitions": {"valence_offset_eV": "The film's valence edge less the substrate's.", "conduction_offset_eV": "The film's conduction edge less the substrate's.", "work_of_separation_J_per_m2": "The energy to part the interface into two relaxed slabs, with the film still strained.", "shortest_distance_across_A": "The shortest distance between an atom of the substrate and one of the film.", "interface_dipole_eV": "How far joining raises the film's levels against the substrate's, from where a common vacuum level puts them."}, "search": ["the learned potential PET-MAD, with D3's dispersion, relaxed 32 placings, and has a work of separation of 0.94 J/m² for this one", "AlF₃ ends, before relaxing and in one cell of its face, in F, F₂ at 1.4 Å, Al₂ at 1.7 Å, F₂ at 2.1 Å (the cut goes through a plane of F₂, and leaves it partly filled, with F)", "CdS ends, before relaxing and in one cell of its face, in Cd₂S₂, Cd₂S₂ at 2.1 Å"], "other_endings": [], "bonding": "shortest distance across 2.26 Å (Cd–F, the film's atom first); contacts within 1.17 times their covalent radii and 0.7 Å of both atoms' shortest: Cd–F 4.2 per nm² at 2.26–2.32 Å, S–Al 4.2 per nm² at 2.53–2.55 Å", "structure": {"cell_A": [[4.795, 4.997, 0.0], [-4.795, 4.997, 0.0], [0.0, 0.0, 51.84]], "symbols": "F F F Al Al F F F F F F Al Al F F F F F F Al Al F F F F F F Al Al F F F F F F Al Al F F F F F F Al Al F F F F F F Al Al F F F F F F Al Al F F F F F F Al Al F F F F F F Al Al F F F F F F Al Al F F F F F F Al Al F F F Cd Cd S S Cd Cd S S Cd Cd S S Cd Cd S S Cd Cd S S Cd Cd S S Cd Cd S S Cd Cd S S Cd Cd S S", "substrate_atoms": 96, "positions_from_the_learned_potential_A": [[-0.48, 6.12, 6.62], [1.52, 2.05, 8.0], [1.11, 4.5, 7.94], [0.03, 5.98, 8.2], [2.39, 3.46, 8.55], [3.43, 4.88, 8.66], [-0.94, 7.48, 8.71], [1.85, 3.39, 10.19], [0.47, 0.88, 10.05], [3.83, 4.3, 11.49], [-1.44, 6.81, 11.49], [2.4, 3.29, 11.89], [0.01, 5.79, 11.81], [0.96, 2.27, 12.21], [1.44, 4.77, 12.21], [-0.48, 5.69, 13.59], [2.88, 3.19, 13.59], [1.44, 1.61, 14.97], [0.96, 4.11, 14.97], [-0.0, 5.59, 15.32], [2.4, 3.09, 15.32], [3.35, 4.57, 15.66], [-0.96, 7.07, 15.66], [1.91, 2.99, 17.04], [-4.31, 5.49, 17.04], [-0.96, 8.91, 18.42], [-1.44, 6.41, 18.42], [2.4, 2.89, 18.77], [-0.0, 5.39, 18.77], [0.96, 1.88, 19.12], [1.44, 4.38, 19.12], [-0.48, 5.29, 20.5], [-1.91, 7.79, 20.5], [-3.34, 6.2, 21.89], [0.95, 3.71, 21.9], [-0.01, 5.2, 22.23], [2.4, 2.7, 22.23], [3.35, 4.19, 22.59], [-0.95, 6.69, 22.59], [1.93, 2.59, 23.98], [-4.33, 5.13, 23.97], [-0.92, 8.51, 25.38], [-1.48, 6.0, 25.42], [2.39, 2.54, 25.72], [-4.76, 4.98, 25.71], [0.92, 1.5, 26.06], [1.45, 4.05, 26.01], [-2.04, 7.52, 27.42], [-0.48, 1.12, 6.62], [1.52, 7.04, 8.0], [-3.69, 4.5, 7.94], [0.03, 0.99, 8.2], [-2.4, 3.46, 8.55], [-1.37, 4.88, 8.66], [-0.94, 2.48, 8.71], [-2.94, 3.39, 10.19], [0.47, 5.88, 10.05], [-0.96, 4.3, 11.49], [-1.44, 1.81, 11.49], [-2.39, 3.29, 11.89], [0.01, 0.79, 11.81], [0.96, 7.27, 12.21], [-3.35, 4.77, 12.21], [-0.48, 0.69, 13.59], [-1.91, 3.19, 13.59], [1.44, 6.61, 14.97], [-3.84, 4.11, 14.97], [-0.0, 0.59, 15.32], [-2.4, 3.09, 15.32], [-1.44, 4.57, 15.66], [-0.96, 2.07, 15.66], [1.91, 7.99, 17.04], [0.48, 5.49, 17.04], [-0.96, 3.91, 18.42], [3.35, 6.41, 18.42], [-2.4, 2.89, 18.77], [-0.0, 0.4, 18.77], [0.96, 6.87, 19.12], [-3.35, 4.38, 19.12], [4.31, 5.29, 20.5], [-1.91, 2.8, 20.5], [1.45, 6.2, 21.89], [0.95, 8.69, 21.91], [0.0, 0.2, 22.23], [-2.39, 2.69, 22.23], [-1.45, 4.18, 22.59], [-0.93, 1.69, 22.57], [1.99, 7.55, 23.98], [0.44, 5.11, 23.97], [-0.9, 3.5, 25.42], [3.35, 5.95, 25.47], [-2.36, 2.48, 25.73], [-0.01, 5.01, 25.72], [0.9, 6.53, 26.01], [-3.28, 4.02, 25.93], [-2.08, 2.41, 27.44], [0.53, 7.09, 44.61], [-2.93, 5.67, 44.59], [-0.64, 5.03, 45.2], [-0.11, 9.38, 45.22], [3.42, 4.58, 43.07], [-0.51, 3.71, 43.06], [1.76, 2.6, 42.97], [2.44, 6.91, 42.97], [1.03, 7.06, 40.86], [-2.95, 6.19, 40.85], [-0.65, 5.13, 40.92], [0.04, 9.39, 40.93], [3.45, 4.56, 38.81], [-0.55, 3.74, 38.81], [1.74, 2.67, 38.81], [2.48, 6.89, 38.81], [1.06, 7.06, 36.71], [-2.95, 6.24, 36.71], [-0.65, 5.17, 36.71], [0.08, 9.39, 36.71], [3.45, 4.56, 34.62], [-0.55, 3.74, 34.62], [1.74, 2.67, 34.62], [2.48, 6.89, 34.62], [0.96, 7.07, 32.61], [-2.92, 6.14, 32.61], [-0.62, 5.09, 32.46], [0.01, 9.41, 32.48], [3.34, 4.67, 30.36], [-0.43, 3.59, 30.35], [1.87, 2.61, 30.55], [2.41, 6.99, 30.55], [0.75, 7.24, 28.65], [-2.73, 5.84, 28.75], [-0.4, 5.04, 28.24], [-0.02, 9.61, 28.26]], "relaxed_positions_A": [[-0.48, 6.12, 6.62], [1.52, 2.05, 8.0], [1.11, 4.5, 7.94], [0.03, 5.98, 8.2], [2.39, 3.46, 8.55], [3.43, 4.88, 8.66], [-0.94, 7.48, 8.71], [1.85, 3.39, 10.19], [0.47, 0.88, 10.05], [3.83, 4.3, 11.49], [-1.44, 6.81, 11.49], [2.4, 3.29, 11.89], [0.01, 5.79, 11.81], [0.96, 2.27, 12.21], [1.44, 4.77, 12.21], [-0.48, 5.69, 13.59], [2.88, 3.19, 13.59], [1.44, 1.61, 14.97], [0.96, 4.11, 14.97], [0.0, 5.59, 15.32], [2.4, 3.09, 15.32], [3.35, 4.57, 15.66], [-0.96, 7.07, 15.66], [1.91, 2.99, 17.04], [-4.31, 5.49, 17.04], [-0.96, 8.91, 18.42], [-1.44, 6.41, 18.42], [2.4, 2.89, 18.77], [0.0, 5.39, 18.77], [0.96, 1.88, 19.12], [1.44, 4.38, 19.12], [-0.48, 5.29, 20.5], [-1.91, 7.79, 20.5], [-3.34, 6.21, 21.88], [0.95, 3.71, 21.9], [-0.0, 5.2, 22.24], [2.4, 2.7, 22.24], [3.35, 4.19, 22.58], [-0.95, 6.69, 22.58], [1.93, 2.6, 23.98], [-4.34, 5.13, 23.96], [-0.92, 8.52, 25.37], [-1.47, 6.01, 25.41], [2.39, 2.55, 25.72], [-4.76, 4.98, 25.71], [0.93, 1.51, 26.05], [1.45, 4.06, 25.99], [-2.05, 7.52, 27.41], [-0.48, 1.12, 6.62], [1.52, 7.04, 8.0], [-3.69, 4.5, 7.94], [0.03, 0.99, 8.2], [-2.4, 3.46, 8.55], [-1.37, 4.88, 8.66], [-0.94, 2.48, 8.71], [-2.94, 3.39, 10.19], [0.47, 5.88, 10.05], [-0.96, 4.3, 11.49], [-1.44, 1.81, 11.49], [-2.39, 3.29, 11.89], [0.01, 0.79, 11.81], [0.96, 7.27, 12.21], [-3.35, 4.77, 12.21], [-0.48, 0.69, 13.59], [-1.91, 3.19, 13.59], [1.44, 6.61, 14.97], [-3.84, 4.11, 14.97], [0.0, 0.59, 15.32], [-2.4, 3.09, 15.32], [-1.44, 4.57, 15.66], [-0.96, 2.07, 15.66], [1.91, 7.99, 17.04], [0.48, 5.49, 17.04], [-0.96, 3.91, 18.42], [3.35, 6.41, 18.42], [-2.4, 2.89, 18.77], [0.0, 0.4, 18.77], [0.96, 6.87, 19.12], [-3.35, 4.38, 19.12], [4.31, 5.29, 20.5], [-1.91, 2.8, 20.5], [1.45, 6.21, 21.89], [0.95, 8.7, 21.91], [0.0, 0.2, 22.23], [-2.39, 2.69, 22.24], [-1.45, 4.19, 22.58], [-0.93, 1.69, 22.56], [1.99, 7.54, 23.98], [0.44, 5.12, 23.97], [-0.9, 3.5, 25.41], [3.36, 5.96, 25.47], [-2.35, 2.49, 25.73], [-0.01, 5.02, 25.72], [0.91, 6.54, 26.0], [-3.28, 4.03, 25.91], [-2.08, 2.42, 27.44], [0.52, 7.08, 44.61], [-2.94, 5.67, 44.59], [-0.65, 5.02, 45.2], [-0.12, 9.38, 45.23], [3.41, 4.58, 43.07], [-0.52, 3.71, 43.06], [1.75, 2.6, 42.97], [2.43, 6.91, 42.97], [1.02, 7.05, 40.86], [-2.96, 6.19, 40.85], [-0.66, 5.13, 40.92], [0.03, 9.39, 40.93], [3.45, 4.55, 38.81], [-0.56, 3.73, 38.81], [1.73, 2.67, 38.81], [2.47, 6.89, 38.81], [1.05, 7.05, 36.72], [-2.96, 6.23, 36.71], [-0.66, 5.16, 36.71], [0.08, 9.39, 36.72], [3.45, 4.55, 34.62], [-0.56, 3.73, 34.62], [1.73, 2.67, 34.62], [2.47, 6.89, 34.62], [0.95, 7.06, 32.62], [-2.93, 6.13, 32.62], [-0.63, 5.08, 32.46], [0.0, 9.41, 32.47], [3.33, 4.66, 30.35], [-0.45, 3.58, 30.33], [1.85, 2.59, 30.54], [2.4, 6.98, 30.54], [0.75, 7.24, 28.64], [-2.74, 5.84, 28.74], [-0.41, 5.04, 28.22], [-0.03, 9.61, 28.23]], "largest_force_eV_per_A": 0.049}, "notes_on_the_results": {"warnings": ["AlF₃'s bare levels, and so the dipole, are those of its partly filled plane, and may be far from a real surface's. So may the line-up, where the crystals hardly bond."]}, "run_times": ["structure search with the learned potential PET-MAD and D3 (132 atoms): 521 s on 16 vCPUs (AMD EPYC).", "r²SCAN+rVV10 potentials and edges of a bulk crystal in our DFT code, 2 runs (4 to 8 atoms): 5 to 9 s each on 16 vCPUs (AMD EPYC, Intel Xeon).", "HSE06 band edges of a bulk crystal in our DFT code, 2 runs (4 to 8 atoms): 10 to 23 s each on 16 vCPUs (Intel Xeon).", "r²SCAN+rVV10 relaxation of a slab in our DFT code, 3 runs (36 to 132 atoms): 21 to 241 s each on 16 vCPUs (AMD EPYC, Intel Xeon).", "r²SCAN+rVV10 single point of a slab in our DFT code, 3 runs (36 to 132 atoms): 68 to 281 s each on 16 vCPUs (Intel Xeon)."]}